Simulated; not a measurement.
{"formula": "LiCe4OS6", "space_group": "P6_3mc", "property": "magnetic ground state among collinear orders", "method": {"name": "r²SCAN", "program": "dft", "known_error": "On compounds of Ce, Yb and the actinides in our tests, it told rightly whether a magnet has a net moment or is an antiferromagnet in 29 of 41, and gave moments to 30 of 43 that have no magnetic order. Its competing phases and elements may have used any of our builds. Put on one zero, their energies agreed within 0.13 meV per atom in nine of ten, but about one magnetic run in fifty ended in another state."}, "notes": ["The moments are spins alone, and a site's is that within a sphere whose radius is about 0.4 of its atom's shortest bond.", "A label such as Ce1 counts that element's sites, in the structure's order.", "The polarisation is averaged over about 0.1 eV.", "r²SCAN leaves the 4f electron of trivalent Ce at the Fermi level, which can make an insulator a metal. A partly filled 4f shell has several states in r²SCAN, and a calculation can end in one that is up to 0.1 eV per atom above the lowest.", "r²SCAN can give a metal moments that are too large, or that the real one lacks, and can choose the wrong order.", "The moment on Ce is the spin alone, without the orbital moment, which opposes the spin and is usually larger."], "caution": "Some of these results are doubtful; see the notes after them.", "structure": {"cell": {"a": 9.223, "c": 6.818}, "sites": [["Li", "2a", 0, 0, 0], ["Ce", "2b", "1/3", "2/3", 0.2363], ["Ce", "6c", 0.1946, 0.8054, 0.6988], ["O", "2b", "1/3", "2/3", 0.5844], ["S", "6c", 0.1302, 0.8698, 0.3046], ["S", "6c", 0.4682, 0.5318, 0.975]], "relaxed_in": "r²SCAN", "starting_structure": "a guess, made by putting other elements into another crystal's structure, and relaxing or resizing it with learned potentials"}, "values": {"magnetic_order": "ferromagnetic", "kind_of_order_is_decided_in_this_method": false, "net_moment_μB_per_formula_unit": 3.0, "magnetisation_T": 0.14, "site_moments_μB": {"Ce1": 0.81, "Ce2": [0.74, 0.71], "S1": -0.03, "S2": -0.03}, "spin_polarisation_at_fermi_level_percent": 100, "whole_band_gap_of_the_insulating_spin_eV": 2.23, "list_of_orders": [{"order": "spins opposed in none of the Ce2–Ce2 pairs at 3.81 Å, half of the Ce1–Ce2 pairs at 3.81 Å, none of the Ce2–Ce2 pairs at 3.85 Å, half at 4.59 Å, none at 5.38 Å, none at 5.40 Å and half at 5.97 Å", "energy_meV_per_magnetic_atom": -17.0}, {"order": "spins opposed in none of the Ce2–Ce2 pairs at 3.81 Å, none of the Ce1–Ce2 pairs at 3.81 Å, all of the Ce2–Ce2 pairs at 3.85 Å, all at 4.59 Å, none at 5.38 Å, none at 5.40 Å and all at 5.97 Å", "energy_meV_per_magnetic_atom": -6.5}, {"order": "parallel spins", "energy_meV_per_magnetic_atom": 0}]}, "ground_state": {"method": "r²SCAN", "program": "dft", "energy_above_hull_meV_per_atom": 0}, "notes_on_the_results": {"notes": ["By their coarse meshes of k-points, the list's energies can be several meV off.", "The magnetic order is undecided, since the lowest states are too close to rank with confidence. One of them has opposed spins and no net moment, and the values are for another. The pairs that S bridges at over 140° are Ce–S–Ce at 5.39 to 6.32 Å (143 to 168°).", "This is the lowest state found from 43 collinear starts. The list's distances and energies, per Ce, are from rougher runs with fewer k-points, on one structure close to the final one. With the two compared states relaxed and with the full k-points, the best other state (spins opposed in half of the Ce2–Ce2 pairs at 3.81 Å, all of Ce1–Ce2 at 3.81 Å, 1/4 of Ce2–Ce2 at 3.85 Å, half at 4.59 Å, 1/4 at 5.38 Å, half at 5.40 Å and half at 5.97 Å) lies 3.4 meV per Ce higher. The list leaves out further states, from +9.5 up.", "Parallel spins gain 15.7 meV per Ce on leaving the crystal's symmetry, under which the electrons share a degenerate level's orbitals equally. That comes from filling some of those orbitals rather than others, together with the distortion, and mostly from the filling if the atoms hardly move.", "Spin–orbit coupling, which the search of orders leaves out, splits an f shell's levels by itself, so the real crystal may gain nothing by distorting.", "A distortion to a lower symmetry shifts atoms by up to 0.07 Å, which is averaged out in the structure that is given.", "The ground state's Fermi level lies about 0.1 eV below a gap of about 0.5 eV, with 2 holes between them for every 24 atoms. It is a half-metal, with its gap in the minority spin."]}}